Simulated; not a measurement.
{"formula": "MnCo3Ga2", "space_group": "P-3m1", "property": "altermagnetism and spin splitting", "method": {"name": "r²SCAN", "program": "dft", "known_error": "Its classing of a given order agreed with a second analysis for all 137 antiferromagnets in our tests, so it is as sure as the calculated order and structure."}, "notes": ["The remaining notes are on the crystal's structure and ground state.", "r²SCAN can give a metal moments that are too large, or that the real one lacks, and can choose the wrong order."], "structure": {"cell": {"a": 4.032, "c": 9.896}, "sites": [["Mn", "2d", "1/3", "2/3", 0.1651], ["Co", "2c", 0, 0, 0.2544], ["Co", "2d", "1/3", "2/3", 0.4201], ["Co", "2d", "1/3", "2/3", 0.9176], ["Ga", "1a", 0, 0, 0], ["Ga", "1b", 0, 0, 0.5], ["Ga", "2d", "1/3", "2/3", 0.6754]], "relaxed_in": "r²SCAN", "starting_structure": "a guess, made by putting other elements into another crystal's structure, and relaxing or resizing it with learned potentials"}, "values": {"is_altermagnet": false, "largest_spin_moment_within_a_sphere_μB": 3.15}, "ground_state": {"method": "r²SCAN", "program": "dft", "energy_above_hull_meV_per_atom": 0, "magnetic_order": "antiferromagnetic"}, "notes_on_the_results": {"notes": ["In the calculated order, spins are parallel out to 2.52 Å, and opposed in all of the Co2–Co2 pairs at 2.81 Å and in none of the Co3–Co3 pairs at 2.84 Å. An element's sites are numbered as they come in the structure. The real crystal's pattern can be another.", "It isn't an altermagnet, since a translation takes one spin's atoms to the other's, which makes the two spins' bands the same at every k-point. None of the orders that were searched is one."]}}